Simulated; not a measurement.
{"material": "P-4m2 AlGaAs₂(100) [zincblende (110)] on Pbam PbZrO₃(001)", "family": "junctions of semiconductors and insulators", "design": {"substrate": "PbZrO3", "film": "AlGaAs2", "fit": 1}, "method": "One abrupt interface between two stoichiometric slabs in vacuum, at 0 K, with the film strained to the substrate. Indices are on the axes of each space group's standard setting. Each crystal was relaxed beforehand in r²SCAN+rVV10 in VASP. The learned potential PET-MAD ranked its faces and endings, and with D3 chose the arrangement, and but for magnetic metals and some other magnets set the film's thinning and inner displacements and each slab's far face, which DFT holds as they are. r²SCAN+rVV10 in our DFT code (PAW, 480 eV, dipole correction) relaxed up to 6 Å on each side of the interface, and the same atoms of each slab alone, for up to three pairs of endings. The values are those of the pair with the highest work of separation less the cost of its two cuts, which is the potential's less what the bare slabs gain in DFT. Band edges are those of the unstrained bulk crystals in HSE06, plus any spin–orbit shift from r²SCAN in VASP, lined up by the atoms' potentials in each slab's middle, and followed to the interface along any field there.", "check_against_measurements": {"summary": "The valence offsets were compared with published measurements on 103 pairs, whatever face was measured, and the conduction offsets on 40, many of them derived from measured gaps. They were 0.91 and 0.93 eV off (root mean square). Half of the valence offsets were within 0.38 eV, but 19 missed by over 1 eV, and the worst by 3.9 eV. Sorted afterwards, those with a face that is said to be made neutral by a partly filled plane, or with a warning of a field, did no better than predicting no change, and those with a gap of over 6 eV were about 1.2 eV off. The work and the dipole are unchecked. About a fifth of the library was added after this comparison: most of its magnets, ordered alloys and semimetals, every crystal of over 24 atoms, and those with Pr, Nd or a noble gas.", "properties": {"valence offset": {"bar": "missed, with a mean error in a change of 0.92 eV, against a bar of 0.35 and 1.76 for predicting no change", "least_change_taken_as_resolved": "0.95 eV"}, "conduction offset": {"bar": "missed, with a mean error in a change of 0.70 eV, against a bar of 0.35 and 1.42 for predicting no change", "least_change_taken_as_resolved": "0.95 eV"}}}, "warnings": ["Under this face, AlGaAs₂'s ordered cell has planes with unlike shares of Ga and Al, where a random alloy's are alike. So its bare levels and the values belong to this ordering and ending, and needn't be the alloy's.", "Only those faces of PbZrO₃ that have small cells were tried, so it may have one of lower energy.", "AlGaAs₂ is a small ordered cell, which stands for a crystal whose mixed atoms are usually disordered. Its gap and band edges may differ from a random one's by a few tenths of an eV.", "Nothing tests how far the two crystals would react in time, or whether this interface could be grown. Other faces, endings or oxygen contents can give very different values."], "caution": "Some of these results are doubtful; see the notes after them.", "substrate": {"formula": "PbZrO3", "space_group": "Pbam", "lattice_lengths_A": [5.88, 11.804, 8.193], "face": "(001)", "cells_in_the_ending": 1, "outer_planes_before_relaxing": "Zr₄O₄, O₄ at 0.5 Å, Pb₄O₄ at 2.3 Å", "on_the_relaxed_bare_face": "each element's outermost atom lies at a depth of 0.0 Å for O, 0.4 Å for Zr and 2.0 Å for Pb", "hse06_gap_eV": 3.53, "r2scan_rvv10_gap_without_spin_orbit_coupling_eV": 3.12, "spin_orbit_coupling_included": true, "bare_ionisation_energy_eV": 5.76, "bare_electron_affinity_eV": 2.23}, "film": {"formula": "AlGaAs2", "space_group": "P-4m2", "lattice_lengths_A": [3.996, 3.996, 5.672], "face": "(100)", "cells_in_the_ending": 1, "outer_planes_before_relaxing": "AlAs, GaAs at 2.0 Å", "on_the_relaxed_bare_face": "each element's outermost atom lies at a depth of 0.0 Å for As, 0.7 Å for Al and 2.1 Å for Ga", "note": "The lattice lengths are the unstrained crystal's, and the bare levels the strained film's.", "hse06_gap_eV": 1.75, "r2scan_rvv10_gap_without_spin_orbit_coupling_eV": 1.46, "spin_orbit_coupling_included": true, "bare_ionisation_energy_eV": 5.46, "bare_electron_affinity_eV": 3.71}, "fit": "3 cells of AlGaAs₂(100) on 1 of PbZrO₃(001), with [001] along [100], in 69.4 Å² and 192 atoms; the film is strained by +3.7% and −1.5% in the plane and −1.0% along its normal", "values": {"valence_offset_eV": 2.69, "conduction_offset_eV": 0.91, "work_of_separation_J_per_m2": 1.22, "shortest_distance_across_A": 1.77, "interface_dipole_eV": 2.39, "alignment": "staggered (type II), with the lower conduction edge in PbZrO₃ and the higher valence edge in AlGaAs₂"}, "standard_errors": {"work_of_separation_J_per_m2": 0.01, "valence_offset_eV": 0.04, "conduction_offset_eV": 0.04, "interface_dipole_eV": 0.07}, "definitions": {"valence_offset_eV": "The film's valence edge less the substrate's.", "conduction_offset_eV": "The film's conduction edge less the substrate's.", "work_of_separation_J_per_m2": "The energy to part the interface into two relaxed slabs, with the film still strained.", "shortest_distance_across_A": "The shortest distance between an atom of the substrate and one of the film.", "interface_dipole_eV": "How far joining raises the film's levels against the substrate's, from where a common vacuum level puts them.", "standard_errors": "Rough allowances for tied endings, a field in a slab, charge in r²SCAN's bands or a semimetal's gap on the k-mesh. They aren't statistical, and leave out the method's own error."}, "search": ["the learned potential PET-MAD, with D3's dispersion, relaxed 48 placings of 6 pairs of endings, and has a work of separation of 1.22 J/m² for this one", "PbZrO₃ ends, before relaxing and in one cell of its face, in Zr₄O₄, O₄ at 0.5 Å, Pb₄O₄ at 2.3 Å", "AlGaAs₂ ends, before relaxing and in one cell of its face, in AlAs, GaAs at 2.0 Å", "AlGaAs₂'s indices are on its ordered cell's axes, and its (100) is the (110) face of its parent zincblende"], "other_endings": ["in the same DFT with PbZrO₃ ending in O₄, Zr₄O₄ at 0.5 Å, Pb₄O₄ at 2.4 Å, which ranks 0.02 J/m² behind: valence offset +2.60 eV, conduction offset +0.82 eV, dipole +2.25 eV and work of separation 1.20 J/m², with a bare ionisation energy of 5.81 eV for PbZrO₃ and Al–O nearest across (its joined cell's furthest atom, of O, moved 0.99 Å; less sure, for the start of a reaction or of mixing)", "in the same DFT with AlGaAs₂ ending in GaAs, AlAs at 2.0 Å, which ranks 0.50 J/m² behind: valence offset +2.21 eV, conduction offset +0.43 eV, dipole +2.00 eV and work of separation 0.72 J/m², with a bare ionisation energy of 5.55 eV for AlGaAs₂ and Ga–O nearest across (its joined cell's furthest atom, of O, moved 0.83 Å)", "another pair of endings ties with the first, in this ranking or in the potential's alone, so its values could have come first"], "bonding": "shortest distance across 1.77 Å (Al–O, the film's atom first); contacts within 1.17 times their covalent radii and 0.7 Å of both atoms' shortest: Al–O 4.3 per nm² at 1.77–1.85 Å, As–Zr 4.3 per nm² at 2.69–3.09 Å", "structure": {"cell_A": [[5.88, 0.0, 0.0], [0.0, 11.804, 0.0], [0.0, 0.0, 60.48]], "symbols": "Pb Pb Pb Pb O O O O O O O O Zr Zr Zr Zr O O O O Pb Pb Pb Pb O O O O O O O O Zr Zr Zr Zr O O O O Pb Pb Pb Pb O O O O O O O O Zr Zr Zr Zr O O O O Pb Pb Pb Pb O O O O O O O O Zr Zr Zr Zr O O O O Pb Pb Pb Pb O O O O O O O O Zr Zr Zr Zr O O O O Pb Pb Pb Pb O O O O O O O O Zr Zr Zr Zr O O O O Ga As Al As Ga As Al As Ga As Al As Ga As Al As Ga As Al As Ga As Al As Ga As Al As Ga As Al As Ga As Al As Ga As Al As Ga As Al As Ga As Al As Ga As Al As Ga As Al As Ga As Al As Ga As Al As Ga As Al As Ga As Al As", "substrate_atoms": 120, "positions_from_the_learned_potential_A": [[1.12, 1.36, 6.77], [4.75, 10.45, 6.79], [4.07, 4.54, 6.78], [1.8, 7.26, 6.79], [1.06, 10.87, 6.91], [4.81, 0.95, 6.91], [4.0, 6.84, 6.91], [1.88, 4.95, 6.91], [0.33, 2.7, 8.59], [5.56, 9.1, 8.59], [2.61, 8.61, 8.59], [3.27, 3.2, 8.59], [1.44, 4.42, 8.88], [4.43, 7.38, 8.88], [1.5, 10.32, 8.88], [4.38, 1.48, 8.88], [5.88, 5.9, 8.94], [2.94, 11.8, 8.95], [5.88, 11.8, 9.42], [2.94, 5.9, 9.42], [1.17, 1.44, 10.95], [4.7, 10.37, 10.95], [4.11, 4.47, 10.95], [1.76, 7.35, 10.95], [1.34, 9.96, 10.94], [4.55, 1.85, 10.94], [4.27, 7.75, 10.94], [1.61, 4.05, 10.94], [0.0, 0.0, 12.6], [2.94, 5.9, 12.6], [0.0, 5.9, 12.81], [2.94, 0.0, 12.81], [4.46, 7.37, 12.99], [1.42, 4.43, 12.99], [4.36, 1.47, 12.99], [1.52, 10.34, 12.99], [5.7, 8.99, 13.26], [0.18, 2.82, 13.26], [3.12, 3.09, 13.26], [2.76, 8.72, 13.26], [1.23, 1.52, 15.04], [4.65, 10.28, 15.04], [4.17, 4.38, 15.04], [1.71, 7.42, 15.04], [1.18, 10.69, 15.04], [4.7, 1.11, 15.04], [4.12, 7.01, 15.04], [1.76, 4.79, 15.04], [0.18, 2.82, 16.83], [5.7, 8.99, 16.83], [2.76, 8.72, 16.83], [3.12, 3.09, 16.83], [1.42, 4.43, 17.09], [4.46, 7.37, 17.09], [1.52, 10.34, 17.09], [4.36, 1.47, 17.09], [0.0, 5.9, 17.27], [2.94, 0.0, 17.27], [0.0, 0.0, 17.48], [2.94, 5.9, 17.48], [1.19, 1.45, 19.14], [4.69, 10.35, 19.14], [4.13, 4.45, 19.14], [1.75, 7.35, 19.14], [1.32, 9.95, 19.14], [4.56, 1.86, 19.14], [4.26, 7.76, 19.14], [1.62, 4.04, 19.14], [0.0, 0.0, 20.8], [2.94, 5.9, 20.8], [0.0, 5.9, 21.0], [2.94, 0.0, 21.0], [4.46, 7.37, 21.18], [1.42, 4.43, 21.18], [4.36, 1.47, 21.18], [1.52, 10.34, 21.18], [5.7, 8.99, 21.45], [0.18, 2.82, 21.45], [3.12, 3.09, 21.45], [2.76, 8.72, 21.45], [1.23, 1.52, 23.24], [4.65, 10.28, 23.24], [4.17, 4.38, 23.24], [1.71, 7.42, 23.24], [1.18, 10.69, 23.24], [4.7, 1.11, 23.24], [4.12, 7.01, 23.24], [1.76, 4.79, 23.24], [0.17, 2.78, 25.21], [5.73, 8.97, 25.16], [2.77, 8.75, 24.97], [3.08, 3.0, 24.92], [1.46, 4.45, 25.26], [4.43, 7.37, 25.25], [1.49, 10.35, 25.3], [4.36, 1.45, 25.28], [0.01, 5.9, 25.47], [2.99, 11.75, 25.31], [5.86, 11.78, 25.7], [2.97, 5.87, 25.62], [1.37, 1.58, 27.29], [4.39, 10.47, 27.24], [4.26, 4.44, 27.26], [1.67, 7.4, 27.29], [1.89, 10.2, 27.43], [3.98, 1.51, 27.49], [4.09, 7.85, 27.29], [1.83, 3.89, 27.25], [5.73, 11.74, 29.07], [3.01, 5.78, 28.78], [0.02, 5.82, 28.54], [2.86, 11.8, 30.08], [4.58, 7.32, 29.14], [1.4, 4.5, 29.2], [4.45, 1.6, 29.46], [1.25, 10.4, 29.37], [0.16, 8.72, 29.04], [0.0, 2.94, 28.98], [3.02, 3.09, 30.12], [3.18, 8.23, 30.22], [4.92, 1.77, 53.01], [3.72, 3.73, 53.71], [2.41, 3.74, 51.62], [0.94, 1.77, 51.5], [5.32, 1.77, 49.52], [3.84, 3.74, 49.56], [2.4, 3.74, 47.57], [0.93, 1.77, 47.57], [5.34, 1.79, 45.59], [3.86, 3.76, 45.59], [2.4, 3.74, 43.61], [0.93, 1.77, 43.61], [5.34, 1.79, 41.64], [3.86, 3.76, 41.63], [2.4, 3.74, 39.66], [0.93, 1.77, 39.66], [5.34, 1.79, 37.68], [3.86, 3.76, 37.68], [2.41, 3.79, 35.69], [0.98, 1.81, 35.79], [5.36, 1.78, 33.88], [3.89, 3.73, 33.72], [2.37, 3.44, 31.81], [0.6, 1.76, 31.8], [4.92, 5.7, 53.01], [3.72, 7.67, 53.71], [2.41, 7.67, 51.62], [0.94, 5.7, 51.5], [5.32, 5.71, 49.52], [3.84, 7.68, 49.56], [2.4, 7.67, 47.57], [0.93, 5.71, 47.57], [5.34, 5.72, 45.59], [3.86, 7.69, 45.59], [2.4, 7.67, 43.61], [0.93, 5.71, 43.61], [5.34, 5.72, 41.64], [3.86, 7.69, 41.63], [2.4, 7.67, 39.66], [0.93, 5.71, 39.66], [5.34, 5.72, 37.68], [3.86, 7.69, 37.68], [2.42, 7.68, 35.65], [0.92, 5.73, 35.68], [5.4, 5.69, 33.62], [3.92, 7.66, 33.67], [2.38, 7.82, 31.75], [1.07, 5.7, 31.68], [4.92, 9.64, 53.01], [3.72, 11.6, 53.71], [2.41, 11.61, 51.62], [0.94, 9.64, 51.5], [5.32, 9.64, 49.52], [3.84, 11.61, 49.56], [2.4, 11.61, 47.57], [0.93, 9.64, 47.57], [5.34, 9.66, 45.59], [3.86, 11.63, 45.59], [2.4, 11.61, 43.61], [0.93, 9.64, 43.61], [5.34, 9.66, 41.64], [3.86, 11.63, 41.63], [2.4, 11.61, 39.66], [0.93, 9.64, 39.66], [5.34, 9.66, 37.68], [3.86, 11.63, 37.68], [2.37, 11.61, 35.71], [0.92, 9.64, 35.72], [5.26, 9.7, 33.78], [3.84, 11.69, 33.76], [2.31, 0.01, 31.82], [0.99, 9.76, 31.99]], "relaxed_positions_A": [[1.12, 1.36, 6.77], [4.75, 10.45, 6.79], [4.07, 4.54, 6.78], [1.8, 7.26, 6.79], [1.06, 10.87, 6.91], [4.81, 0.95, 6.91], [4.0, 6.84, 6.91], [1.88, 4.95, 6.91], [0.33, 2.7, 8.59], [5.56, 9.1, 8.59], [2.61, 8.61, 8.59], [3.27, 3.2, 8.59], [1.44, 4.42, 8.88], [4.43, 7.38, 8.88], [1.5, 10.32, 8.88], [4.38, 1.48, 8.88], [5.88, 5.9, 8.94], [2.94, 11.8, 8.95], [5.88, 11.8, 9.42], [2.94, 5.9, 9.42], [1.17, 1.44, 10.95], [4.7, 10.37, 10.95], [4.11, 4.47, 10.95], [1.76, 7.35, 10.95], [1.34, 9.96, 10.94], [4.55, 1.85, 10.94], [4.27, 7.75, 10.94], [1.61, 4.05, 10.94], [0.0, 0.0, 12.6], [2.94, 5.9, 12.6], [0.0, 5.9, 12.81], [2.94, 0.0, 12.81], [4.46, 7.37, 12.99], [1.42, 4.43, 12.99], [4.36, 1.47, 12.99], [1.52, 10.34, 12.99], [5.7, 8.99, 13.26], [0.18, 2.82, 13.26], [3.12, 3.09, 13.26], [2.76, 8.72, 13.26], [1.23, 1.52, 15.04], [4.65, 10.28, 15.04], [4.17, 4.38, 15.04], [1.71, 7.42, 15.04], [1.18, 10.69, 15.04], [4.7, 1.11, 15.04], [4.12, 7.01, 15.04], [1.76, 4.79, 15.04], [0.18, 2.82, 16.83], [5.7, 8.99, 16.83], [2.76, 8.72, 16.83], [3.12, 3.09, 16.83], [1.42, 4.43, 17.09], [4.46, 7.37, 17.09], [1.52, 10.34, 17.09], [4.36, 1.47, 17.09], [0.0, 5.9, 17.27], [2.94, 0.0, 17.27], [0.0, 0.0, 17.48], [2.94, 5.9, 17.48], [1.19, 1.45, 19.14], [4.69, 10.35, 19.14], [4.13, 4.45, 19.14], [1.75, 7.35, 19.14], [1.32, 9.95, 19.14], [4.56, 1.86, 19.14], [4.26, 7.76, 19.14], [1.62, 4.04, 19.14], [0.0, 0.0, 20.8], [2.94, 5.9, 20.8], [0.0, 5.9, 21.0], [2.94, 0.0, 21.0], [4.46, 7.37, 21.18], [1.42, 4.43, 21.18], [4.36, 1.47, 21.18], [1.52, 10.34, 21.18], [5.7, 8.99, 21.45], [0.18, 2.82, 21.45], [3.12, 3.09, 21.45], [2.76, 8.72, 21.45], [1.23, 1.52, 23.24], [4.65, 10.28, 23.24], [4.17, 4.38, 23.24], [1.71, 7.42, 23.24], [1.18, 10.69, 23.24], [4.7, 1.11, 23.24], [4.12, 7.01, 23.24], [1.76, 4.79, 23.24], [0.17, 2.78, 25.17], [5.72, 8.99, 25.13], [2.76, 8.74, 24.95], [3.09, 3.0, 24.91], [1.46, 4.44, 25.27], [4.44, 7.37, 25.26], [1.5, 10.35, 25.3], [4.36, 1.45, 25.3], [0.02, 5.91, 25.45], [2.99, 11.75, 25.26], [5.88, 11.8, 25.7], [2.96, 5.88, 25.59], [1.34, 1.56, 27.32], [4.4, 10.41, 27.25], [4.28, 4.43, 27.26], [1.68, 7.39, 27.3], [1.91, 10.21, 27.41], [3.98, 1.52, 27.49], [4.11, 7.83, 27.28], [1.82, 3.9, 27.24], [5.74, 11.76, 29.03], [3.02, 5.78, 28.78], [0.04, 5.83, 28.5], [2.87, 11.82, 30.07], [4.6, 7.31, 29.16], [1.4, 4.5, 29.19], [4.42, 1.6, 29.47], [1.24, 10.42, 29.36], [0.12, 8.77, 28.96], [-0.03, 2.96, 28.94], [3.01, 3.1, 30.12], [3.17, 8.22, 30.19], [4.9, 1.78, 53.01], [3.7, 3.75, 53.71], [2.39, 3.75, 51.62], [0.92, 1.78, 51.5], [5.3, 1.79, 49.53], [3.81, 3.76, 49.57], [2.38, 3.76, 47.57], [0.91, 1.79, 47.57], [5.32, 1.8, 45.59], [3.84, 3.77, 45.59], [2.38, 3.76, 43.61], [0.91, 1.79, 43.61], [5.32, 1.8, 41.64], [3.84, 3.77, 41.64], [2.38, 3.76, 39.66], [0.91, 1.79, 39.66], [5.32, 1.8, 37.68], [3.84, 3.77, 37.68], [2.38, 3.8, 35.69], [0.94, 1.82, 35.76], [5.33, 1.8, 33.86], [3.86, 3.75, 33.71], [2.35, 3.48, 31.8], [0.6, 1.78, 31.77], [4.9, 5.72, 53.01], [3.7, 7.68, 53.71], [2.39, 7.69, 51.62], [0.92, 5.72, 51.5], [5.3, 5.72, 49.53], [3.81, 7.69, 49.57], [2.38, 7.69, 47.57], [0.91, 5.72, 47.57], [5.32, 5.74, 45.59], [3.84, 7.71, 45.59], [2.38, 7.69, 43.61], [0.91, 5.72, 43.61], [5.32, 5.74, 41.64], [3.84, 7.71, 41.64], [2.38, 7.69, 39.66], [0.91, 5.72, 39.66], [5.32, 5.74, 37.68], [3.84, 7.71, 37.68], [2.4, 7.69, 35.66], [0.89, 5.74, 35.67], [5.38, 5.71, 33.63], [3.89, 7.68, 33.65], [2.36, 7.84, 31.72], [1.02, 5.73, 31.65], [4.9, 9.65, 53.01], [3.7, 11.62, 53.71], [2.39, 11.62, 51.62], [0.92, 9.65, 51.5], [5.3, 9.66, 49.53], [3.81, 11.63, 49.57], [2.38, 11.62, 47.57], [0.91, 9.66, 47.57], [5.32, 9.67, 45.59], [3.84, 11.64, 45.59], [2.38, 11.62, 43.61], [0.91, 9.66, 43.61], [5.32, 9.67, 41.64], [3.84, 11.64, 41.64], [2.38, 11.62, 39.66], [0.91, 9.66, 39.66], [5.32, 9.67, 37.68], [3.84, 11.64, 37.68], [2.35, 11.63, 35.71], [0.9, 9.66, 35.72], [5.25, 9.71, 33.79], [3.82, 11.7, 33.74], [2.29, -0.0, 31.81], [0.93, 9.77, 31.95]], "largest_force_eV_per_A": 0.007}, "notes_on_the_results": {"warnings": ["The crystals have begun to react or mix, and the values include that. These atoms have lost at least half of their shortest bonds to their own crystal, and are bonded to the other: 1 O of PbZrO₃ (from Zr to Al)."]}, "run_times": ["structure search with the learned potential PET-MAD and D3 (192 atoms): 644 s on 16 vCPUs (AMD EPYC).", "r²SCAN+rVV10 potentials and edges of a bulk crystal in our DFT code, 2 runs (4 to 40 atoms): 7 to 16 s each on 16 vCPUs (Intel Xeon).", "HSE06 band edges of a bulk crystal in our DFT code (40 atoms): 50 s on 60 vCPUs (AMD EPYC).", "HSE06 band edges of a bulk crystal in our DFT code (4 atoms): 9 s on 16 vCPUs (AMD EPYC).", "r²SCAN+rVV10 relaxation of a slab in our DFT code, 7 runs (72 to 192 atoms): 50 to 1,432 s each on 16 vCPUs (AMD EPYC, Intel Xeon).", "r²SCAN+rVV10 single point of a slab in our DFT code, 7 runs (72 to 192 atoms): 61 to 446 s each on 16 vCPUs (AMD EPYC, Intel Xeon)."]}